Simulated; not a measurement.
{"material": "Pbam Pb₃O₄(100) on F-43m AlAs(110)", "family": "junctions of semiconductors and insulators", "design": {"substrate": "AlAs", "film": "Pb3O4", "fit": 1}, "method": "One abrupt interface between two stoichiometric slabs in vacuum, at 0 K, with the film strained to the substrate. Indices are on the axes of each space group's standard setting. Each crystal was relaxed beforehand in r²SCAN+rVV10 in VASP. The learned potential PET-MAD ranked its faces and endings, and with D3 chose the arrangement, and but for magnetic metals and some other magnets set the film's thinning and inner displacements and each slab's far face, which DFT holds as they are. r²SCAN+rVV10 in our DFT code (PAW, 480 eV, dipole correction) relaxed up to 6 Å on each side of the interface, and the same atoms of each slab alone, for up to three pairs of endings. The values are those of the pair with the highest work of separation less the cost of its two cuts, which is the potential's less what the bare slabs gain in DFT. Band edges are those of the unstrained bulk crystals in HSE06, plus any spin–orbit shift from r²SCAN in VASP, lined up by the atoms' potentials in each slab's middle, and followed to the interface along any field there.", "check_against_measurements": {"summary": "The valence offsets were compared with published measurements on 103 pairs, whatever face was measured, and the conduction offsets on 40, many of them derived from measured gaps. They were 0.91 and 0.93 eV off (root mean square). Half of the valence offsets were within 0.38 eV, but 19 missed by over 1 eV, and the worst by 3.9 eV. Sorted afterwards, those with a face that is said to be made neutral by a partly filled plane, or with a warning of a field, did no better than predicting no change, and those with a gap of over 6 eV were about 1.2 eV off. The work and the dipole are unchecked. About a fifth of the library was added after this comparison: most of its magnets, ordered alloys and semimetals, every crystal of over 24 atoms, and those with Pr, Nd or a noble gas.", "properties": {"valence offset": {"bar": "missed, with a mean error in a change of 0.92 eV, against a bar of 0.35 and 1.76 for predicting no change", "least_change_taken_as_resolved": "0.95 eV"}, "conduction offset": {"bar": "missed, with a mean error in a change of 0.70 eV, against a bar of 0.35 and 1.42 for predicting no change", "least_change_taken_as_resolved": "0.95 eV"}}}, "known_limit": "Our DFT code often warns that a k-mesh, which is shifted off Γ, lacks the crystal's symmetry. For 107 bulk crystals with that warning, the HSE06 gaps were within 0.1 eV of VASP's. Its effect on the slabs is untested.", "warnings": ["Nothing tests how far the two crystals would react in time, or whether this interface could be grown. Other faces, endings or oxygen contents can give very different values."], "caution": "Some of these results are doubtful; see the notes after them.", "substrate": {"formula": "AlAs", "space_group": "F-43m", "lattice_lengths_A": [5.667, 5.667, 5.667], "face": "(110)", "cells_in_the_ending": 1, "outer_planes_before_relaxing": "AlAs, AlAs at 2.0 Å", "on_the_relaxed_bare_face": "each element's outermost atom lies at a depth of 0.0 Å for As and 0.7 Å for Al", "hse06_gap_eV": 1.98, "r2scan_rvv10_gap_without_spin_orbit_coupling_eV": 1.76, "spin_orbit_coupling_included": true, "bare_ionisation_energy_eV": 5.74, "bare_electron_affinity_eV": 3.76}, "film": {"formula": "Pb3O4", "space_group": "Pbam", "lattice_lengths_A": [6.808, 9.883, 3.439], "face": "(100)", "cells_in_the_ending": 1, "outer_planes_before_relaxing": "O₂, Pb₃ at 1.1 Å, O₂ at 2.2 Å", "on_the_relaxed_bare_face": "each element's outermost atom lies at a depth of 0.0 Å for O and 0.9 Å for Pb", "note": "The lattice lengths are the unstrained crystal's, and the bare levels the strained film's.", "hse06_gap_eV": 1.74, "r2scan_rvv10_gap_without_spin_orbit_coupling_eV": 1.23, "spin_orbit_coupling_included": true, "bare_ionisation_energy_eV": 6.44, "bare_electron_affinity_eV": 4.7}, "fit": "2 cells of Pb₃O₄(100) on 3 of AlAs(110), with [001] along [1-1-2], in 68.1 Å² and 152 atoms; the film is strained by +0.9% and −0.7% in the plane and −0.1% along its normal", "values": {"valence_offset_eV": -0.77, "conduction_offset_eV": -1.01, "work_of_separation_J_per_m2": 1.47, "shortest_distance_across_A": 1.74, "interface_dipole_eV": -0.07, "alignment": "staggered (type II), with the lower conduction edge in Pb₃O₄ and the higher valence edge in AlAs"}, "standard_errors": {}, "definitions": {"valence_offset_eV": "The film's valence edge less the substrate's.", "conduction_offset_eV": "The film's conduction edge less the substrate's.", "work_of_separation_J_per_m2": "The energy to part the interface into two relaxed slabs, with the film still strained.", "shortest_distance_across_A": "The shortest distance between an atom of the substrate and one of the film.", "interface_dipole_eV": "How far joining raises the film's levels against the substrate's, from where a common vacuum level puts them."}, "search": ["the learned potential PET-MAD, with D3's dispersion, relaxed 32 placings, and has a work of separation of 1.58 J/m² for this one", "AlAs ends, before relaxing and in one cell of its face, in AlAs, AlAs at 2.0 Å", "Pb₃O₄ ends, before relaxing and in one cell of its face, in O₂, Pb₃ at 1.1 Å, O₂ at 2.2 Å"], "other_endings": [], "bonding": "shortest distance across 1.74 Å (O–Al, the film's atom first); contacts within 1.17 times their covalent radii and 0.7 Å of both atoms' shortest: O–Al 4.4 per nm² at 1.74–1.78 Å, O–As 2.9 per nm² at 1.84–1.86 Å", "structure": {"cell_A": [[4.007, 5.667, 0.0], [-8.015, 5.667, 0.0], [0.0, 0.0, 56.0]], "symbols": "Al As Al As Al As Al As Al As Al As Al As Al As Al As Al As Al As Al As Al As Al As Al As Al As Al As Al As Al As Al As Al As Al As Al As Al As Al As Al As Al As O O Pb Pb Pb O O O O Pb Pb Pb O O O O Pb Pb Pb O O O O Pb Pb Pb O O O O Pb Pb Pb O O O O Pb Pb Pb O O O O Pb Pb Pb O O O O Pb Pb Pb O O O O Pb Pb Pb O O O O Pb Pb Pb O O O O Pb Pb Pb O O O O Pb Pb Pb O O O O Pb Pb Pb O O O O Pb Pb Pb O O", "substrate_atoms": 54, "positions_from_the_learned_potential_A": [[-4.01, 5.24, 8.13], [-2.01, 9.75, 7.45], [-2.0, 8.52, 9.57], [-4.01, 7.09, 9.68], [-4.01, 5.65, 11.69], [-2.0, 9.89, 11.65], [-2.0, 8.5, 13.67], [-4.01, 7.08, 13.67], [-4.01, 5.67, 15.67], [-6.01, 4.25, 15.67], [-2.0, 8.5, 17.68], [-4.01, 7.08, 17.68], [-3.97, 5.65, 19.64], [-6.02, 4.31, 19.64], [-2.03, 8.56, 21.61], [-3.92, 7.04, 21.63], [-3.73, 5.59, 23.6], [-5.88, 4.46, 23.5], [-4.01, 10.91, 8.13], [2.0, 4.08, 7.45], [2.0, 2.85, 9.57], [-0.0, 1.43, 9.68], [-4.01, 11.32, 11.69], [2.0, 4.22, 11.65], [2.0, 2.83, 13.67], [0.0, 1.42, 13.67], [0.0, 0.0, 15.67], [2.0, 4.25, 15.67], [2.0, 2.83, 17.68], [0.0, 1.42, 17.68], [-0.02, 0.03, 19.74], [2.01, 4.24, 19.69], [-5.91, 8.41, 21.67], [0.05, 1.41, 21.81], [-7.65, 6.05, 24.08], [2.12, 4.7, 23.08], [-0.0, 5.24, 8.13], [-2.01, 4.08, 7.45], [-2.0, 2.85, 9.57], [-0.0, 7.09, 9.68], [0.0, 5.65, 11.69], [-2.0, 4.22, 11.65], [-2.0, 2.83, 13.67], [-0.0, 7.08, 13.67], [-0.0, 5.67, 15.67], [-2.0, 4.25, 15.67], [-2.0, 2.83, 17.68], [0.0, 7.08, 17.68], [-0.01, 5.64, 19.64], [-1.99, 4.2, 19.7], [-1.98, 2.79, 21.73], [-0.07, 7.14, 21.59], [-0.2, 5.32, 23.18], [-2.0, 3.92, 23.85], [-3.22, 8.54, 48.55], [1.44, 3.12, 48.51], [-1.51, 7.34, 47.51], [-4.99, 7.67, 47.64], [1.59, 5.14, 47.53], [-3.43, 6.57, 46.51], [-4.76, 9.63, 46.45], [-0.75, 6.8, 45.26], [0.52, 3.78, 45.17], [-2.56, 8.07, 44.18], [-1.02, 4.87, 44.15], [2.5, 4.51, 44.14], [-2.59, 5.97, 43.15], [0.69, 5.79, 43.05], [-3.32, 8.62, 41.87], [1.41, 3.13, 41.76], [-1.53, 7.35, 40.81], [-5.04, 7.7, 40.76], [1.46, 5.23, 40.7], [-3.49, 6.61, 39.75], [-4.76, 9.62, 39.65], [-0.75, 6.8, 38.46], [0.52, 3.78, 38.36], [-2.55, 8.07, 37.4], [-1.03, 4.87, 37.36], [2.48, 4.52, 37.3], [-2.59, 5.97, 36.35], [0.69, 5.79, 36.24], [-3.32, 8.62, 35.06], [1.41, 3.13, 34.95], [-1.53, 7.35, 34.0], [-5.04, 7.7, 33.95], [1.46, 5.23, 33.9], [-3.49, 6.61, 32.95], [-4.76, 9.62, 32.84], [-0.75, 6.8, 31.66], [0.52, 3.78, 31.56], [-2.53, 8.06, 29.42], [-1.04, 4.92, 30.64], [2.53, 4.48, 30.63], [-2.69, 5.82, 29.59], [0.64, 5.81, 29.44], [-2.24, 7.29, 27.36], [1.26, 3.37, 27.77], [-1.42, 7.29, 25.38], [-5.2, 8.02, 26.26], [1.22, 5.53, 27.32], [-3.51, 6.57, 25.01], [3.02, 5.05, 24.62], [-5.23, 5.71, 48.55], [3.45, 5.95, 48.51], [-3.52, 4.5, 47.51], [-2.99, 10.5, 47.64], [-0.42, 2.31, 47.53], [-1.42, 9.4, 46.51], [-6.76, 6.8, 46.45], [-2.75, 3.97, 45.26], [2.53, 6.61, 45.17], [-4.56, 5.24, 44.18], [0.98, 7.71, 44.15], [0.5, 1.67, 44.14], [-0.59, 8.8, 43.15], [-1.32, 2.96, 43.05], [-5.33, 5.78, 41.87], [3.42, 5.96, 41.76], [-3.53, 4.51, 40.81], [-3.04, 10.54, 40.76], [-0.55, 2.39, 40.7], [-1.48, 9.44, 39.75], [-6.76, 6.79, 39.65], [-2.75, 3.96, 38.46], [2.53, 6.61, 38.36], [-4.55, 5.23, 37.4], [0.97, 7.71, 37.36], [0.48, 1.68, 37.3], [-0.59, 8.8, 36.35], [-1.32, 2.96, 36.24], [-5.33, 5.78, 35.06], [3.42, 5.96, 34.95], [-3.53, 4.51, 34.0], [-3.04, 10.54, 33.95], [-0.55, 2.39, 33.9], [-1.48, 9.44, 32.95], [-6.76, 6.79, 32.84], [-2.75, 3.96, 31.66], [2.53, 6.61, 31.56], [-4.58, 5.17, 30.86], [0.93, 7.72, 30.58], [0.46, 1.7, 30.52], [-4.47, 3.24, 29.46], [-1.31, 3.01, 29.47], [-5.18, 6.3, 27.76], [3.26, 6.16, 28.03], [-3.29, 5.21, 27.41], [-6.95, 5.05, 27.14], [-0.77, 2.61, 27.22], [-1.9, 9.39, 25.16], [-7.04, 6.78, 25.53]], "relaxed_positions_A": [[-4.01, 5.24, 8.13], [-2.01, 9.75, 7.45], [-2.0, 8.52, 9.57], [-4.01, 7.09, 9.68], [-4.01, 5.65, 11.69], [-2.0, 9.89, 11.65], [-2.0, 8.5, 13.67], [-4.01, 7.08, 13.67], [-4.01, 5.67, 15.67], [-6.01, 4.25, 15.67], [-2.0, 8.5, 17.68], [-4.01, 7.08, 17.68], [-3.97, 5.66, 19.66], [-6.01, 4.31, 19.65], [-2.02, 8.55, 21.61], [-3.93, 7.06, 21.65], [-3.75, 5.6, 23.61], [-5.93, 4.49, 23.51], [-4.01, 10.91, 8.13], [2.0, 4.08, 7.45], [2.0, 2.85, 9.57], [-0.0, 1.43, 9.68], [-4.01, 11.32, 11.69], [2.0, 4.22, 11.65], [2.0, 2.83, 13.67], [0.0, 1.42, 13.67], [0.0, 0.0, 15.67], [2.0, 4.25, 15.67], [2.0, 2.83, 17.68], [0.0, 1.42, 17.68], [-0.0, 0.05, 19.75], [2.03, 4.24, 19.71], [-5.92, 8.45, 21.72], [0.08, 1.45, 21.8], [-7.72, 6.07, 24.08], [2.1, 4.76, 23.15], [-0.0, 5.24, 8.13], [-2.01, 4.08, 7.45], [-2.0, 2.85, 9.57], [-0.0, 7.09, 9.68], [0.0, 5.65, 11.69], [-2.0, 4.22, 11.65], [-2.0, 2.83, 13.67], [0.0, 7.08, 13.67], [0.0, 5.67, 15.67], [-2.0, 4.25, 15.67], [-2.0, 2.83, 17.68], [0.0, 7.08, 17.68], [-0.0, 5.63, 19.65], [-2.0, 4.2, 19.7], [-1.97, 2.78, 21.73], [-0.06, 7.11, 21.61], [-0.24, 5.3, 23.24], [-2.04, 3.89, 23.89], [-3.25, 8.52, 48.48], [1.41, 3.09, 48.44], [-1.55, 7.31, 47.44], [-5.02, 7.64, 47.57], [1.56, 5.11, 47.46], [-3.46, 6.54, 46.44], [-4.79, 9.6, 46.38], [-0.78, 6.77, 45.19], [0.49, 3.75, 45.1], [-2.59, 8.04, 44.11], [-1.06, 4.84, 44.08], [2.47, 4.48, 44.07], [-2.62, 5.94, 43.08], [0.66, 5.76, 42.98], [-3.35, 8.59, 41.8], [1.38, 3.1, 41.69], [-1.56, 7.32, 40.74], [-5.07, 7.67, 40.69], [1.42, 5.2, 40.63], [-3.52, 6.58, 39.68], [-4.79, 9.59, 39.58], [-0.78, 6.77, 38.39], [0.49, 3.75, 38.29], [-2.58, 8.04, 37.33], [-1.06, 4.84, 37.29], [2.45, 4.49, 37.23], [-2.62, 5.94, 36.28], [0.66, 5.76, 36.17], [-3.35, 8.59, 34.99], [1.38, 3.1, 34.88], [-1.56, 7.32, 33.93], [-5.07, 7.67, 33.88], [1.42, 5.2, 33.83], [-3.52, 6.58, 32.88], [-4.79, 9.59, 32.77], [-0.78, 6.77, 31.59], [0.49, 3.75, 31.49], [-2.56, 8.03, 29.33], [-1.07, 4.89, 30.56], [2.46, 4.48, 30.49], [-2.72, 5.79, 29.54], [0.63, 5.77, 29.39], [-2.11, 7.18, 27.35], [1.25, 3.36, 27.75], [-1.39, 7.34, 25.33], [-5.21, 8.02, 26.16], [1.23, 5.5, 27.21], [-3.51, 6.55, 25.04], [2.98, 5.09, 24.75], [-5.26, 5.68, 48.48], [3.41, 5.92, 48.44], [-3.55, 4.48, 47.44], [-3.02, 10.48, 47.57], [-0.45, 2.28, 47.46], [-1.45, 9.37, 46.44], [-6.8, 6.77, 46.38], [-2.79, 3.94, 45.19], [2.49, 6.58, 45.1], [-4.59, 5.21, 44.11], [0.95, 7.68, 44.08], [0.46, 1.64, 44.07], [-0.62, 8.77, 43.08], [-1.35, 2.93, 42.98], [-5.36, 5.75, 41.8], [3.38, 5.94, 41.69], [-3.56, 4.48, 40.74], [-3.07, 10.51, 40.69], [-0.58, 2.36, 40.63], [-1.51, 9.41, 39.68], [-6.79, 6.76, 39.58], [-2.78, 3.93, 38.39], [2.5, 6.58, 38.29], [-4.58, 5.2, 37.33], [0.94, 7.68, 37.29], [0.45, 1.65, 37.23], [-0.62, 8.77, 36.28], [-1.35, 2.93, 36.17], [-5.36, 5.75, 34.99], [3.38, 5.94, 34.88], [-3.56, 4.48, 33.93], [-3.07, 10.51, 33.88], [-0.58, 2.36, 33.83], [-1.51, 9.41, 32.88], [-6.79, 6.76, 32.77], [-2.78, 3.93, 31.59], [2.5, 6.58, 31.49], [-4.6, 5.14, 30.74], [0.9, 7.69, 30.5], [0.41, 1.68, 30.39], [-4.49, 3.21, 29.41], [-1.33, 2.97, 29.42], [-5.13, 6.31, 27.68], [3.24, 6.15, 28.01], [-3.27, 5.2, 27.26], [-6.92, 5.05, 27.12], [-0.75, 2.57, 27.11], [-1.92, 9.44, 25.2], [-7.09, 6.79, 25.55]], "largest_force_eV_per_A": 0.033}, "notes_on_the_results": {"warnings": ["The joined cell has rearranged, moving an atom of O in Pb₃O₄ by 2.1 Å, and another search could end elsewhere.", "The crystals have begun to react or mix, and the values include that. These atoms have lost at least half of their shortest bonds to their own crystal, and are bonded to the other: 1 O of Pb₃O₄ (from Pb to Al)."]}, "run_times": ["structure search with the learned potential PET-MAD and D3 (152 atoms): 387 s on 16 vCPUs (AMD EPYC).", "r²SCAN+rVV10 potentials and edges of a bulk crystal in our DFT code, 2 runs (2 to 14 atoms): 4 to 8 s each on 16 vCPUs (AMD EPYC).", "HSE06 band edges of a bulk crystal in our DFT code, 2 runs (2 to 14 atoms): 6 to 11 s each on 16 vCPUs (AMD EPYC, Intel Xeon).", "r²SCAN+rVV10 relaxation of a slab in our DFT code, 3 runs (54 to 152 atoms): 21 to 322 s each on 16 vCPUs (AMD EPYC).", "r²SCAN+rVV10 single point of a slab in our DFT code, 3 runs (54 to 152 atoms): 30 to 224 s each on 16 vCPUs (AMD EPYC, Intel Xeon)."]}